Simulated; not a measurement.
{"series": "Single impacts of Ne on bare Si(100), with buckled dimers (p(2×2)), along the normal, aimed at a point 0.1 Å from the highest Si atom", "what_changes": "the impact's energy", "about": "These values are gathered from the members' own records, and the series may have further members that aren't given here. A pair of members is compared in the methods that have both. The methods disagree on it if two put it in opposite orders, each by more than any stated margin, and it's otherwise too close to tell if one is within that margin. Signs are counted likewise. A percentage is null where the mean size is within the margin. Agreement between methods doesn't show that they're right.", "quantities": [{"quantity": "the share of its energy that the projectile takes away, in %", "methods_and_checks": ["Each value is from one trajectory of a neutral atom into a slab at rest, by Born–Oppenheimer dynamics in VASP in the functional that is named. It hasn't been checked against measurements. The periodic cells are small, which can change what leaves and the damage. Such cells were tested against much larger ones with Ar, on a learned potential. Where either cell lost an atom off its top, both lost as many in about 70%. The counts of broken bonds differed by 28% of their mean. Bonds are judged by distance."], "members": [{"member": "25 eV", "note": "In r²SCAN: The Ne is reflected, and keeps 0.90 eV (3.6% of its energy). Nothing else leaves within 528 fs. Once relaxed, atoms of the slab that have moved by over 1 Å: 4 Si (the deepest began 5.5 Å beneath the host's top), of which 2 took a like atom's place. The furthest move is 4.56 Å. Bonds between its remaining atoms that are broken: 10 Si–Si. New ones: 15 Si–Si (2.31 to 2.76 Å). Its own record lists a doubt.", "r²SCAN": 3.6}, {"member": "50 eV", "note": "In r²SCAN: The Ne is reflected, and keeps 2.17 eV (4.3% of its energy). Nothing else leaves within 525 fs. Once relaxed, atoms of the slab that have moved by over 1 Å: 11 Si (the deepest began 6.9 Å beneath the host's top), of which 2 took a like atom's place. The furthest move is 4.57 Å. Bonds between its remaining atoms that are broken: 14 Si–Si. New ones: 21 Si–Si (2.30 to 2.69 Å). Its own record lists a doubt.", "r²SCAN": 4.3}]}, {"quantity": "the projectile's greatest depth beneath the host's highest atom, in Å", "methods_and_checks": ["Each value is from one trajectory of a neutral atom into a slab at rest, by Born–Oppenheimer dynamics in VASP in the functional that is named. It hasn't been checked against measurements."], "members": [{"member": "25 eV", "note": "Its own record lists a doubt.", "r²SCAN": -0.86}, {"member": "50 eV", "note": "Its own record lists a doubt.", "r²SCAN": -0.7}]}, {"quantity": "the greatest kinetic energy of any of the slab's atoms, in eV", "methods_and_checks": ["Each value is from one trajectory of a neutral atom into a slab at rest, by Born–Oppenheimer dynamics in VASP in the functional that is named. It hasn't been checked against measurements."], "members": [{"member": "25 eV", "note": "Its own record lists a doubt.", "r²SCAN": 20.45}, {"member": "50 eV", "note": "Its own record lists a doubt.", "r²SCAN": 43.48}]}, {"quantity": "the potential energy at the step with the greatest force on the projectile, in eV", "methods_and_checks": ["Single points in VASP on structures from one r²SCAN trajectory for each member, counted from the slab at rest and the projectile far away. All the methods share those structures, and what an impact leaves is partly chance, so their agreement doesn't make a jump between members a trend. No such energy has been checked against a measurement."], "members": [{"member": "25 eV", "note": "Its own record lists a doubt.", "r²SCAN": 13.98, "r²SCAN+rVV10": 13.9, "PBEsol": 13.79, "RPBE": 14.76}, {"member": "50 eV", "note": "Its own record lists a doubt.", "r²SCAN": 27.76, "r²SCAN+rVV10": 27.67, "PBEsol": 27.65, "RPBE": 28.89}], "agreement": {"margin": 0.2, "all methods": {"on_each_member's_sign": {"agree": 2, "disagree": 0}, "on_each_pair's_order": {"agree": 1, "disagree": 0}}, "r²SCAN+rVV10 against r²SCAN": {"on_each_member's_sign": {"agree": 2, "disagree": 0}, "on_each_pair's_order": {"agree": 1, "disagree": 0}, "mean_difference": -0.085, "mean_absolute_difference_as_percent_of_the_mean_size": 0.4, "mean_absolute_difference_in_changes_between_members_as_percent_of_their_mean_size": 0.1}, "PBEsol against r²SCAN": {"on_each_member's_sign": {"agree": 2, "disagree": 0}, "on_each_pair's_order": {"agree": 1, "disagree": 0}, "mean_difference": -0.15, "mean_absolute_difference_as_percent_of_the_mean_size": 0.7, "mean_absolute_difference_in_changes_between_members_as_percent_of_their_mean_size": 0.6}, "RPBE against r²SCAN": {"on_each_member's_sign": {"agree": 2, "disagree": 0}, "on_each_pair's_order": {"agree": 1, "disagree": 0}, "mean_difference": 0.955, "mean_absolute_difference_as_percent_of_the_mean_size": 4.6, "mean_absolute_difference_in_changes_between_members_as_percent_of_their_mean_size": 2.5}}}, {"quantity": "the lasting energy of the relaxed slab and of all that left it, in eV", "methods_and_checks": ["Single points in VASP on structures from one r²SCAN trajectory for each member, counted from the slab at rest and the projectile far away. All the methods share those structures, and what an impact leaves is partly chance, so their agreement doesn't make a jump between members a trend. No such energy has been checked against a measurement. The periodic cells are small, which can change what leaves and the damage. Such cells were tested against much larger ones with Ar, on a learned potential. Where either cell lost an atom off its top, both lost as many in about 70%. The counts of broken bonds differed by 28% of their mean. Bonds are judged by distance."], "members": [{"member": "25 eV", "note": "One k-point couples the damage to its periodic images, so each method's value includes +0.86 eV, by which a shifted 2×2 mesh changes r²SCAN's on the same structures. Its own record lists a doubt.", "r²SCAN": 5.75, "r²SCAN+rVV10": 5.62, "PBEsol": 4.45, "RPBE": 5.35}, {"member": "50 eV", "note": "One k-point couples the damage to its periodic images, so each method's value includes +1.31 eV, by which a shifted 2×2 mesh changes r²SCAN's on the same structures. Its own record lists a doubt.", "r²SCAN": 9.6, "r²SCAN+rVV10": 9.46, "PBEsol": 7.59, "RPBE": 8.67}], "agreement": {"margin": 0.3, "all methods": {"on_each_member's_sign": {"agree": 2, "disagree": 0}, "on_each_pair's_order": {"agree": 1, "disagree": 0}}, "r²SCAN+rVV10 against r²SCAN": {"on_each_member's_sign": {"agree": 2, "disagree": 0}, "on_each_pair's_order": {"agree": 1, "disagree": 0}, "mean_difference": -0.135, "mean_absolute_difference_as_percent_of_the_mean_size": 1.8, "mean_absolute_difference_in_changes_between_members_as_percent_of_their_mean_size": 0.3}, "PBEsol against r²SCAN": {"on_each_member's_sign": {"agree": 2, "disagree": 0}, "on_each_pair's_order": {"agree": 1, "disagree": 0}, "mean_difference": -1.65, "mean_absolute_difference_as_percent_of_the_mean_size": 21.6, "mean_absolute_difference_in_changes_between_members_as_percent_of_their_mean_size": 18.4}, "RPBE against r²SCAN": {"on_each_member's_sign": {"agree": 2, "disagree": 0}, "on_each_pair's_order": {"agree": 1, "disagree": 0}, "mean_difference": -0.665, "mean_absolute_difference_as_percent_of_the_mean_size": 8.7, "mean_absolute_difference_in_changes_between_members_as_percent_of_their_mean_size": 13.8}}}]}